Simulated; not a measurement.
{"reaction": "HfCpCl3 + Si(NH2)(OSiH3)3 → Hf(NH2)CpCl2 + SiCl(OSiH3)3", "site": "Si(NH2)(OSiH3)3 stands for an amino group on oxide. The surface is silicon oxynitride.", "what": "Exchange. It breaks Hf–Cl and Si–N, and makes Hf–N and Si–Cl.", "abbreviations": {"Cp": "cyclopentadienyl, C5H5"}, "about": "In area-selective deposition, unwanted growth often starts at a few sites or flaws of the surface that should stay bare. This is one first reaction at such a site, of a precursor, a fragment of one, an inhibitor, a co-reactant or a by-product. The second reactant is a small molecule that stands for one site of a surface, and its other groups only cap the bonds that would go on into the solid. It's free in the gas, so it lacks the solid's stiffness, crowding and neighbouring sites, and a cap that bends round and binds can set a value or a trend. Each molecule is taken as a monomer, though some dimerise, as many of Al's do. The entropies and rates are those of two free molecules, so they don't give a chance of sticking to a surface. The reaction was listed by rule, so the same pair may react faster in another way, and its molecules may never have been made. A complex may be held by a cap, and needn't be the lowest. Formulas show which atoms were joined at the start, and no multiple bonds.", "method": {"program": "PySCF 2.15.1, in Gaussian basis sets with density fitting. Elements beyond Kr have scalar-relativistic core potentials, and lighter ones no relativity.", "search": "The learned potential OrbMol-v2 searched each molecule's shapes, conformers and spins. It sought the path from random guesses with the bonds half made, and by drawing the free molecules together, and followed each saddle down on both sides. Isomers of one complex are taken to interconvert freely.", "structures": "The lowest few forms of each molecule and the lowest path's saddles were relaxed in ωB97X-D3(BJ), in def2-TZVP with def2-SVP on C and H. So were that path's intermediates, and the reactants' complex and the deepest one where the potential binds them by over 34 kJ/mol, in one whole spin. That functional also gave the harmonic vibrations (by finite differences), the dipoles, the Mayer bond orders and the Hirshfeld charges, whose free atoms are spherical, spin-restricted Hartree–Fock ones.", "energies": "Single points on those structures in def2-TZVPD, with no counterpoise correction. ωB97M-V is the main method, and each molecule has the spin that is lowest in it. Open shells are unrestricted, and so is a singlet saddle, pair's complex or molecule with a partly filled d shell, where ωB97X-D3(BJ) finds that lower. Those states were tested for stability only in that functional, from which the others start. The d⁰ molecules of Cr, Ru and Os were tested too, unless a doubt says otherwise, but are taken as open shells only where all four functionals prefer that by 8 kJ/mol or more, since exact exchange favours it. Other singlet molecules are restricted and untested. r²SCAN has no exact exchange, and usually puts barriers too low. Spin–orbit coupling is left out, but for the levels of free O, OH and halogen atoms, which are from separate first-order PBE0 runs in our DFT code.", "CCSD(T)": "On restricted Hartree–Fock orbitals with a frozen core, in def2-TZVPP, plus MP2's change on going to def2-QZVPP. It isn't extrapolated to a complete basis. Transition metals' outer s and p shells, and the d shells of Ga to Br and In to I, are correlated in these valence bases with no counterpoise correction, which overbinds their saddles and complexes (by up to 26 kJ/mol, or 39%, in a few tests in MP2).", "thermal_terms": "Ideal gases at 1 bar, of rigid rotors with unscaled harmonic vibrations, each in one conformer. The entropy of modes under about 100 cm⁻¹ is damped by Grimme's formula. All the methods share these terms.", "rates": "Transition-state theory from the free reactants over each saddle, with Eckart's tunnelling. That is in series with their meeting, as hard spheres 5 Å across, and with the products' parting, by detailed balance with such a meeting (or for a single product, with its falling apart at kT/h). They're forward rates, in the limit of high pressure, with any complex in a steady state. An error of 10 kJ/mol changes one eightfold at 300 °C. The shared entropies' error can be tenfold too, and isn't in the spread."}, "known_errors": ["Against measurements on small molecules, ωB97M-V missed three of our five marks. Its reaction enthalpies are off by 7 kJ/mol on average (8%) in 27 cases with no transition metal, which passed, and by 20 (24%) in 14 with one, which missed. Its 16 rates of abstraction are off threefold on average, which passed. Its 12 other rates are off twentyfold, and their changes between like cases by 106%, which missed. The worst are its only two of transition metals: Ti(NMe2)4 with NH3 is ten million times too slow, for no known reason, and Fe(CO)4 with H2, which changes spin, 20,000 times too fast. Its 20 activation energies are off by 7 kJ/mol (42%), which missed. In that order CCSD(T), which lacks that Ti case, is off by 6%, 16%, elevenfold, eightfold and 21%. Four more cases have no calculated rate. Nearly all the rates are of silanes and germanes, and none is of Mo, W, Ru, Rh or Ir, nor of an exchange between centres, a silylation, an addition to an oxo or a transfer of O.", "DFT refines only the potential's lowest saddle for a stage, unless that fails. ", "No site's model was checked against a measurement on a surface. So a small difference between two sites may be chance."], "molecules": {"HfCpCl3": {"spin": "singlet", "reacting_bonds": ["Hf–Cl 2.35 Å, order 1.10"], "charges_e": ["Hf +0.56"], "dipole_D": 4.32, "symmetry_number": 1}, "Si(NH2)(OSiH3)3": {"spin": "singlet", "reacting_bonds": ["Si–N 1.70 Å, order 1.31"], "charges_e": ["Si +0.58"], "dipole_D": 1.16, "symmetry_number": 1}, "Hf(NH2)CpCl2": {"spin": "singlet", "reacting_bonds": ["Hf–N 2.02 Å, order 1.19"], "charges_e": ["Hf +0.59"], "dipole_D": 4.13, "symmetry_number": 1}, "SiCl(OSiH3)3": {"spin": "singlet", "reacting_bonds": ["Si–Cl 2.06 Å, order 1.12"], "charges_e": ["Si +0.57"], "dipole_D": 0.12, "symmetry_number": 3}}, "reaction_enthalpy_at_298_K_kJ_mol": {"ωB97M-V": 54.3, "PW6B95-D3(BJ)": 56.6, "PBE0-D3(BJ)": 55.2, "r²SCAN-D4": 53.5, "CCSD(T)": 52.9, "range": "3.7 kJ/mol, 7% of their mean size", "signs": "agree"}, "of_which_zero_point_kJ_mol": -2.3, "reaction_entropy_at_298_K_J_mol_K": -8.1, "ωB97M-V_reaction_free_energy_at_1_bar_kJ_mol": {"100 °C": 57.5, "200 °C": 58.7, "300 °C": 59.8, "400 °C": 61.0}, "doubts": ["Some of these results are doubtful; see the notes after them."], "notes_on_the_results": {"doubts": ["The highest saddle is also held by another of the model's groups (Hf–O 2.31 Å, order 0.32). Unless that is a neighbouring group of the site itself, a surface may not offer it, so the saddle may lie too low."]}, "run_times": ["search over shapes, conformers and spins, with the learned potential OrbMol-v2, 4 runs (14 to 19 atoms): 50 to 91 s each on 4 vCPUs (AMD EPYC, Intel Xeon).", "ωB97X-D3(BJ) relaxations and vibrations, and single points in four functionals, in PySCF, 2 runs (14 to 16 atoms): 1,043 to 2,039 s each on 8 vCPUs (AMD EPYC, Intel Xeon).", "ωB97X-D3(BJ) relaxations and vibrations, and single points in four functionals, in PySCF, 2 runs (17 to 19 atoms): 846 to 1,183 s each on 16 vCPUs (AMD EPYC).", "search for a reaction's path, with the learned potential OrbMol-v2, 2 runs (33 atoms): 2,037 to 2,623 s each on 16 vCPUs (AMD EPYC).", "ωB97X-D3(BJ) saddle search and vibrations, and single points in four functionals, in PySCF (33 atoms): 11,872 s on 32 vCPUs (Intel Xeon).", "ωB97X-D3(BJ) relaxation of a complex, its vibrations, and single points in four functionals, in PySCF (33 atoms): 8,799 s on 32 vCPUs (AMD EPYC).", "CCSD(T) in a triple-zeta basis, and MP2 in that and a quadruple-zeta one, in PySCF, 4 runs (14 to 19 atoms): 2,219 to 5,719 s each on 32 vCPUs (AMD EPYC, Intel Xeon)."]}